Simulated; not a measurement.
{"material": "Pm-3m SmRh(111) on Pnma BaCu₂Se₂(001)", "family": "metals on semiconductors and insulators", "design": {"substrate": "BaCu2Se2", "film": "SmRh", "fit": 1}, "method": "One abrupt interface between two stoichiometric slabs in vacuum, at 0 K, with the film strained to the substrate. Indices are on the axes of each space group's standard setting. Each crystal was relaxed beforehand in r²SCAN+rVV10 in VASP. The learned potential PET-MAD ranked its faces and endings, and with D3 chose the arrangement, and but for magnetic metals and some other magnets set the film's thinning and inner displacements and each slab's far face, which DFT holds as they are. r²SCAN+rVV10 in our DFT code (PAW, 480 eV, dipole correction) relaxed up to 6 Å on each side of the interface, and the same atoms of each slab alone, for up to three pairs of endings. The values are those of the pair with the highest work of separation less the cost of its two cuts, which is the potential's less what the bare slabs gain in DFT. Band edges are those of the unstrained bulk crystals in HSE06, plus any spin–orbit shift from r²SCAN in VASP, lined up by the atoms' potentials in each slab's middle, and followed to the interface along any field there.", "check_against_measurements": {"summary": "The barriers were compared with published measurements on 249 pairs, whatever face was measured and with a pair's two barriers related by its measured gap, and were 0.45 eV off for electrons and 0.53 for holes (root mean square), with the largest misses on wide gaps. Their differences between two substrates under one metal beat predicting none, though for electrons only narrowly without the gaps of over 5 eV, but those between two metals on one substrate didn't: they were 0.44 eV off against 0.38, though 70% of those measured at 0.2 eV or more had the right sign. The works were compared with those of 62 pairs, mostly from liquid drops on ceramics or glass and then raised by 28% (the median by which the solid metals' calculated surface energies exceed their liquids' measured surface tensions), and were 0.76 J/m² too high on average, most of all on nitrides, SiC and diamond, and their differences were worse than predicting none (1.04 against 0.54 J/m²). The dipole is unchecked. Where two metals' barriers were calculated to differ by 0.65 eV or more, the measured difference was typically a third of that, so a ranking of metals is the calculation's, and may not hold in real contacts. The 25 electron barriers that were calculated at 0.6 eV or less, with 1.5 eV or more for holes, were 0.5 eV too low on average. About a fifth of the library was added after this comparison: most of its magnets, ordered alloys and semimetals, every crystal of over 24 atoms, and those with Pr, Nd or a noble gas. Eleven electron barriers with those metals, seven of them Cr's, were then 0.77 eV off, or 0.43 without Cr on BN, which was 2.2 eV too low. Three more were stopped unfinished.", "properties": {"electron barrier": {"bar": "missed, with an error in a change of substrate of 0.63 eV, against a bar of 0.40 and 1.31 for predicting no change", "least_change_taken_as_resolved": "0.65 eV"}, "hole barrier": {"bar": "missed, with an error in a change of substrate of 0.80 eV, against a bar of 0.40 and 1.71 for predicting no change", "least_change_taken_as_resolved": "0.8 eV"}}, "failed": {"a barrier's change between two metals on one substrate": "an error of 0.44 eV, against a bar of 0.40 and 0.38 for predicting no change", "work of separation": "an error in a change of 1.04 J/m², against a bar of 0.45 and 0.54 for predicting no change"}}, "known_limit": "Against measurements of liquid metals on crystals with a gap, this method's works of separation did worse than predicting no change. They are those of ideal, clean faces, and can be many times the measured ones, above all on diamond, SiC and nitrides. Where our DFT code holds a lanthanide's 4f shell in the core, it uses pslibrary's PAW files with an added f projector. That projector was set by agreement with VASP, so a repeat in VASP isn't wholly independent.", "warnings": ["The 4f electrons of Sm are held in the core, as for a trivalent atom, by pslibrary's PAW files with an added f projector that was set by agreement with VASP.", "Nothing tests how far the two crystals would react in time, or whether this interface could be grown. Other faces, endings or oxygen contents can give very different values."], "caution": "Some of these results are doubtful; see the notes after them.", "substrate": {"formula": "BaCu2Se2", "space_group": "Pnma", "lattice_lengths_A": [9.511, 4.175, 10.752], "face": "(001)", "cells_in_the_ending": 1, "outer_planes_before_relaxing": "Cu, CuSe at 0.8 Å, CuSe at 1.6 Å, Cu at 2.4 Å", "on_the_relaxed_bare_face": "each element's outermost atom lies at a depth of 0.0 Å for Se, 0.2 Å for Cu and 2.8 Å for Ba", "hse06_gap_eV": 1.69, "r2scan_rvv10_gap_without_spin_orbit_coupling_eV": 1.0, "spin_orbit_coupling_included": true, "bare_ionisation_energy_eV": 5.75, "bare_electron_affinity_eV": 4.06}, "film": {"formula": "SmRh", "space_group": "Pm-3m", "lattice_lengths_A": [3.468, 3.468, 3.468], "face": "(111)", "cells_in_the_ending": 1, "outer_planes_before_relaxing": "Rh, Sm at 1.0 Å, Rh at 2.0 Å", "on_the_relaxed_bare_face": "each element's outermost atom lies at a depth of 0.0 Å for Rh and 0.3 Å for Sm", "note": "The lattice lengths are the unstrained crystal's, and the bare levels the strained film's.", "bare_work_function_eV": 3.72}, "fit": "4 cells of SmRh(111) on 2 of BaCu₂Se₂(001), with [1-21] along [010], in 79.4 Å² and 148 atoms; the film is strained by −1.7% and −3.0% in the plane and +2.8% along its normal", "values": {"electron_barrier_eV": 1.35, "hole_barrier_eV": 0.34, "work_of_separation_J_per_m2": 2.77, "shortest_distance_across_A": 2.51, "interface_dipole_eV": -1.68}, "standard_errors": {"electron_barrier_eV": 0.2, "hole_barrier_eV": 0.2, "interface_dipole_eV": 0.2}, "definitions": {"electron_barrier_eV": "The substrate's conduction edge less the Fermi level.", "hole_barrier_eV": "The Fermi level less the substrate's valence edge.", "work_of_separation_J_per_m2": "The energy to part the interface into two relaxed slabs, with the film still strained.", "shortest_distance_across_A": "The shortest distance between an atom of the substrate and one of the film.", "interface_dipole_eV": "How far joining raises the film's levels against the substrate's, from where a common vacuum level puts them.", "standard_errors": "Rough allowances for tied endings, a field in a slab, charge in r²SCAN's bands or a semimetal's gap on the k-mesh. They aren't statistical, and leave out the method's own error."}, "search": ["the learned potential PET-MAD, with D3's dispersion, relaxed 48 placings of 6 pairs of endings, and has a work of separation of 2.81 J/m² for this one", "BaCu₂Se₂ ends, before relaxing and in one cell of its face, in Cu, CuSe at 0.8 Å, CuSe at 1.6 Å, Cu at 2.4 Å", "SmRh ends, before relaxing and in one cell of its face, in Rh, Sm at 1.0 Å, Rh at 2.0 Å", "the potential has no spin, and was given Y in place of Sm"], "other_endings": ["in the same DFT with SmRh ending in Sm, Rh at 1.0 Å, Sm at 2.0 Å, which ranks 0.70 J/m² behind: electron barrier 0.79 eV, hole barrier 0.90 eV, dipole −2.38 eV and work of separation 2.08 J/m², with a bare work function of 2.46 eV for SmRh and Rh–Cu nearest across (its joined cell's furthest atom, of Cu, moved 2.40 Å; less sure, for a rearranged joined cell and the start of a reaction or of mixing)", "in the same DFT with BaCu₂Se₂ ending in CuSe, Cu at 0.8 Å, BaSe at 1.4 Å, which ranks 0.96 J/m² behind: electron barrier 0.75 eV, hole barrier 0.94 eV, dipole −0.33 eV and work of separation 1.80 J/m², with a bare ionisation energy of 4.99 eV for BaCu₂Se₂ and Rh–Se nearest across (its joined cell's furthest atom, of Cu, moved 1.30 Å; less sure, for a rearranged joined cell)"], "bonding": "shortest distance across 2.51 Å (Rh–Cu, the film's atom first); contacts within 1.17 times their covalent radii and 0.7 Å of both atoms' shortest: Rh–Cu 21.4 per nm² at 2.51–3.02 Å, Rh–Se 3.8 per nm² at 2.52–2.58 Å, Sm–Se 3.8 per nm² at 2.82–3.00 Å, Sm–Cu 13.9 per nm² at 2.90–3.22 Å", "structure": {"cell_A": [[8.351, 0.0, 0.0], [0.0, 9.511, 0.0], [0.0, 0.0, 51.2]], "symbols": "Se Ba Ba Se Cu Cu Se Se Cu Cu Se Ba Ba Se Cu Cu Se Se Cu Cu Se Ba Ba Se Cu Cu Se Se Cu Cu Se Ba Ba Se Cu Cu Se Se Cu Cu Se Ba Ba Se Cu Cu Se Se Cu Cu Se Ba Ba Se Cu Cu Se Se Cu Cu Se Ba Ba Se Cu Cu Se Se Cu Cu Se Ba Ba Se Cu Cu Se Se Cu Cu Se Ba Ba Se Cu Cu Se Se Cu Cu Se Ba Ba Se Cu Cu Se Se Cu Cu Sm Rh Sm Rh Sm Rh Sm Rh Sm Rh Sm Rh Sm Rh Sm Rh Sm Rh Sm Rh Sm Rh Sm Rh Sm Rh Sm Rh Sm Rh Sm Rh Sm Rh Sm Rh Sm Rh Sm Rh Sm Rh Sm Rh Sm Rh Sm Rh", "substrate_atoms": 100, "positions_from_the_learned_potential_A": [[3.13, 9.41, 6.67], [1.04, 2.26, 6.9], [1.04, 7.34, 8.17], [3.13, 4.64, 8.26], [3.13, 0.48, 9.01], [1.04, 4.06, 9.66], [1.04, 1.54, 9.82], [3.13, 7.98, 10.56], [3.13, 5.47, 10.61], [1.05, 8.92, 11.4], [1.04, 4.96, 11.98], [3.13, 2.3, 12.07], [3.13, 7.05, 13.63], [1.04, 0.21, 13.72], [1.04, 4.23, 14.34], [3.13, 0.74, 15.07], [3.13, 3.24, 15.12], [1.04, 6.27, 15.96], [1.04, 8.77, 16.0], [3.13, 5.28, 16.74], [3.13, 9.3, 17.36], [1.04, 2.46, 17.44], [1.04, 7.21, 19.01], [3.13, 4.55, 19.09], [3.13, 0.52, 19.72], [1.04, 4.02, 20.45], [1.04, 1.51, 20.49], [3.13, 8.0, 21.33], [3.13, 5.49, 21.38], [1.04, 8.99, 22.11], [1.04, 4.96, 22.74], [3.13, 2.3, 22.82], [3.13, 7.05, 24.38], [1.04, 0.21, 24.47], [1.04, 4.23, 25.09], [3.13, 0.74, 25.82], [3.13, 3.24, 25.87], [1.04, 6.27, 26.71], [1.04, 8.77, 26.76], [3.13, 5.28, 27.49], [3.11, 9.36, 28.07], [1.03, 2.45, 28.38], [1.05, 7.24, 29.68], [3.21, 4.52, 29.75], [3.37, 2.94, 31.68], [1.11, 4.16, 33.12], [1.09, 1.82, 31.92], [3.04, 7.78, 32.09], [2.96, 5.36, 31.89], [1.11, 9.08, 33.07], [7.3, 9.41, 6.67], [5.22, 2.26, 6.9], [5.22, 7.34, 8.17], [7.31, 4.64, 8.26], [7.31, 0.48, 9.01], [5.22, 4.06, 9.66], [5.22, 1.54, 9.82], [7.31, 7.98, 10.56], [7.31, 5.47, 10.61], [5.22, 8.92, 11.4], [5.22, 4.96, 11.98], [7.31, 2.3, 12.07], [7.31, 7.05, 13.63], [5.22, 0.21, 13.72], [5.22, 4.23, 14.34], [7.31, 0.74, 15.07], [7.31, 3.24, 15.12], [5.22, 6.27, 15.96], [5.22, 8.77, 16.0], [7.31, 5.28, 16.74], [7.31, 9.3, 17.36], [5.22, 2.46, 17.44], [5.22, 7.21, 19.01], [7.31, 4.55, 19.09], [7.31, 0.52, 19.72], [5.22, 4.02, 20.45], [5.22, 1.51, 20.49], [7.31, 8.0, 21.33], [7.31, 5.49, 21.38], [5.22, 8.99, 22.11], [5.22, 4.96, 22.74], [7.31, 2.3, 22.82], [7.31, 7.05, 24.38], [5.22, 0.21, 24.47], [5.22, 4.23, 25.09], [7.31, 0.74, 25.82], [7.31, 3.24, 25.87], [5.22, 6.27, 26.71], [5.22, 8.77, 26.76], [7.31, 5.28, 27.49], [7.33, 9.36, 28.07], [5.23, 2.45, 28.23], [5.25, 7.33, 29.78], [7.26, 4.56, 29.84], [7.09, 2.08, 31.81], [5.52, 4.16, 31.66], [4.98, 1.12, 31.16], [7.45, 7.98, 32.07], [7.6, 5.53, 32.01], [5.12, 2.11, 33.28], [5.21, 1.99, 44.53], [8.01, 1.98, 43.47], [6.62, 4.36, 42.57], [5.23, 1.99, 41.65], [8.01, 1.99, 40.59], [6.62, 4.37, 39.66], [5.23, 1.98, 38.65], [8.01, 1.98, 37.67], [6.61, 4.35, 36.67], [5.23, 1.97, 35.77], [8.11, 1.94, 34.61], [6.73, 4.12, 33.93], [5.21, 6.74, 44.53], [8.01, 6.74, 43.47], [6.62, 9.12, 42.57], [5.23, 6.74, 41.65], [8.01, 6.74, 40.59], [6.62, 9.12, 39.66], [5.24, 6.75, 38.65], [8.01, 6.74, 37.67], [6.61, 9.12, 36.66], [5.21, 6.74, 35.85], [7.85, 6.73, 34.58], [6.54, 9.42, 33.9], [1.03, 4.37, 44.53], [3.83, 4.36, 43.47], [2.44, 6.74, 42.57], [1.05, 4.36, 41.65], [3.84, 4.36, 40.59], [2.45, 6.74, 39.66], [1.05, 4.36, 38.63], [3.84, 4.35, 37.62], [2.44, 6.73, 36.68], [1.01, 4.39, 35.75], [3.89, 4.42, 34.51], [2.09, 6.45, 33.97], [1.03, 9.12, 44.53], [3.83, 9.12, 43.47], [2.44, 1.99, 42.57], [1.05, 9.12, 41.65], [3.84, 9.12, 40.59], [2.45, 1.99, 39.66], [1.06, 9.11, 38.62], [3.85, 9.11, 37.66], [2.47, 1.96, 36.66], [1.1, 9.06, 35.73], [3.9, 9.04, 34.43], [2.6, 1.88, 33.97]], "relaxed_positions_A": [[3.13, 9.41, 6.67], [1.04, 2.26, 6.9], [1.04, 7.34, 8.17], [3.13, 4.64, 8.26], [3.13, 0.48, 9.01], [1.04, 4.06, 9.66], [1.04, 1.54, 9.82], [3.13, 7.98, 10.56], [3.13, 5.47, 10.61], [1.05, 8.92, 11.4], [1.04, 4.96, 11.98], [3.13, 2.3, 12.07], [3.13, 7.05, 13.63], [1.04, 0.21, 13.72], [1.04, 4.23, 14.34], [3.13, 0.74, 15.07], [3.13, 3.24, 15.12], [1.04, 6.27, 15.96], [1.04, 8.77, 16.0], [3.13, 5.28, 16.74], [3.13, 9.3, 17.36], [1.04, 2.46, 17.44], [1.04, 7.21, 19.01], [3.13, 4.55, 19.09], [3.13, 0.52, 19.72], [1.04, 4.02, 20.45], [1.04, 1.51, 20.49], [3.13, 8.0, 21.33], [3.13, 5.49, 21.38], [1.04, 8.99, 22.11], [1.04, 4.96, 22.74], [3.13, 2.3, 22.82], [3.13, 7.05, 24.38], [1.04, 0.21, 24.47], [1.04, 4.23, 25.09], [3.13, 0.74, 25.82], [3.13, 3.24, 25.87], [1.04, 6.27, 26.71], [1.04, 8.77, 26.76], [3.13, 5.28, 27.49], [3.12, 9.36, 28.09], [1.05, 2.45, 28.38], [0.99, 7.26, 29.68], [3.28, 4.52, 29.79], [3.3, 2.83, 31.68], [0.98, 4.17, 33.11], [1.12, 1.7, 31.91], [2.95, 7.75, 32.1], [2.88, 5.32, 31.92], [1.02, 8.99, 33.1], [7.3, 9.41, 6.67], [5.22, 2.26, 6.9], [5.22, 7.34, 8.17], [7.31, 4.64, 8.26], [7.31, 0.48, 9.01], [5.22, 4.06, 9.66], [5.22, 1.54, 9.82], [7.31, 7.98, 10.56], [7.31, 5.47, 10.61], [5.22, 8.92, 11.4], [5.22, 4.96, 11.98], [7.31, 2.3, 12.07], [7.31, 7.05, 13.63], [5.22, 0.21, 13.72], [5.22, 4.23, 14.34], [7.31, 0.74, 15.07], [7.31, 3.24, 15.12], [5.22, 6.27, 15.96], [5.22, 8.77, 16.0], [7.31, 5.28, 16.74], [7.31, 9.3, 17.36], [5.22, 2.46, 17.44], [5.22, 7.21, 19.01], [7.31, 4.55, 19.09], [7.31, 0.52, 19.72], [5.22, 4.02, 20.45], [5.22, 1.51, 20.49], [7.31, 8.0, 21.33], [7.31, 5.49, 21.38], [5.22, 8.99, 22.11], [5.22, 4.96, 22.74], [7.31, 2.3, 22.82], [7.31, 7.05, 24.38], [5.22, 0.21, 24.47], [5.22, 4.23, 25.09], [7.31, 0.74, 25.82], [7.31, 3.24, 25.87], [5.22, 6.27, 26.71], [5.22, 8.77, 26.76], [7.31, 5.28, 27.49], [7.32, 9.36, 28.08], [5.25, 2.46, 28.22], [5.19, 7.36, 29.78], [7.3, 4.6, 29.78], [7.32, 2.86, 31.79], [5.28, 4.23, 31.76], [5.34, 1.35, 31.2], [7.32, 7.94, 32.09], [7.43, 5.47, 32.0], [5.24, 2.1, 33.32], [5.18, 1.93, 44.82], [7.98, 1.93, 43.77], [6.59, 4.31, 42.87], [5.2, 1.93, 41.95], [7.98, 1.93, 40.89], [6.59, 4.31, 39.96], [5.19, 1.93, 38.84], [8.01, 1.93, 37.8], [6.6, 4.27, 36.83], [5.2, 1.92, 35.82], [8.12, 1.91, 34.58], [6.67, 4.19, 34.04], [5.18, 6.69, 44.82], [7.98, 6.69, 43.77], [6.59, 9.07, 42.87], [5.2, 6.69, 41.95], [7.98, 6.69, 40.89], [6.59, 9.07, 39.96], [5.19, 6.69, 38.84], [7.97, 6.69, 37.84], [6.61, 9.09, 36.79], [5.15, 6.66, 36.02], [7.75, 6.68, 34.62], [6.51, 9.39, 33.98], [1.0, 4.31, 44.82], [3.8, 4.31, 43.77], [2.41, 6.69, 42.87], [1.02, 4.31, 41.95], [3.81, 4.31, 40.89], [2.42, 6.69, 39.96], [1.04, 4.3, 38.82], [3.8, 4.29, 37.78], [2.37, 6.67, 36.77], [0.98, 4.3, 35.82], [3.85, 4.39, 34.54], [2.0, 6.41, 34.02], [1.0, 9.07, 44.82], [3.8, 9.06, 43.77], [2.41, 1.93, 42.87], [1.02, 9.06, 41.95], [3.81, 9.07, 40.89], [2.42, 1.93, 39.96], [1.04, 9.07, 38.81], [3.82, 9.08, 37.78], [2.45, 1.93, 36.74], [1.06, 9.0, 35.79], [3.88, 8.93, 34.49], [2.66, 1.82, 33.99]], "largest_force_eV_per_A": 0.022}, "notes_on_the_results": {"warnings": ["The Fermi level has reached r²SCAN's own valence band, whose carriers hold it back, so the barriers are less sure. The edges are read just behind the relaxed atoms.", "The joined cell has rearranged, moving an atom of Cu in BaCu₂Se₂ by 2.7 Å, and another search could end elsewhere.", "The crystals have begun to react or mix, and the values include that. These atoms have lost at least half of their shortest bonds to their own crystal, and are bonded to the other: 2 Se of BaCu₂Se₂ (from Cu to Rh) and 1 Cu of BaCu₂Se₂ (from Se to Rh)."]}, "run_times": ["structure search with the learned potential PET-MAD and D3 (148 atoms): 364 s on 16 vCPUs (AMD EPYC).", "r²SCAN+rVV10 potentials and edges of a bulk crystal in our DFT code (20 atoms): 10 s on 16 vCPUs (AMD EPYC).", "HSE06 band edges of a bulk crystal in our DFT code (20 atoms): 23 s on 60 vCPUs (AMD EPYC).", "r²SCAN+rVV10 relaxation of a slab in our DFT code, 7 runs (48 to 148 atoms): 32 to 1,185 s each on 16 vCPUs (AMD EPYC, Intel Xeon).", "r²SCAN+rVV10 single point of a slab in our DFT code, 3 runs (148 atoms): 381 to 1,034 s each on 60 vCPUs (Intel Xeon).", "r²SCAN+rVV10 single point of a slab in our DFT code, 4 runs (48 to 100 atoms): 37 to 328 s each on 16 vCPUs (AMD EPYC)."]}